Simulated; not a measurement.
{"material": "C2/m MgV₂O₆(001) on I-42d CuInSe₂(110)", "family": "junctions of semiconductors and insulators", "design": {"substrate": "CuInSe2", "film": "MgV2O6", "fit": 1}, "method": "One abrupt interface between two stoichiometric slabs in vacuum, at 0 K, with the film strained to the substrate. Indices are on the axes of each space group's standard setting. Each crystal was relaxed beforehand in r²SCAN+rVV10 in VASP. The learned potential PET-MAD ranked its faces and endings, and with D3 chose the arrangement, and but for magnetic metals and some other magnets set the film's thinning and inner displacements and each slab's far face, which DFT holds as they are. r²SCAN+rVV10 in our DFT code (PAW, 480 eV, dipole correction) relaxed up to 6 Å on each side of the interface, and the same atoms of each slab alone, for up to three pairs of endings. The values are those of the pair with the highest work of separation less the cost of its two cuts, which is the potential's less what the bare slabs gain in DFT. Band edges are those of the unstrained bulk crystals in HSE06, plus any spin–orbit shift from r²SCAN in VASP, lined up by the atoms' potentials in each slab's middle, and followed to the interface along any field there.", "check_against_measurements": {"summary": "The valence offsets were compared with published measurements on 103 pairs, whatever face was measured, and the conduction offsets on 40, many of them derived from measured gaps. They were 0.91 and 0.93 eV off (root mean square). Half of the valence offsets were within 0.38 eV, but 19 missed by over 1 eV, and the worst by 3.9 eV. Sorted afterwards, those with a face that is said to be made neutral by a partly filled plane, or with a warning of a field, did no better than predicting no change, and those with a gap of over 6 eV were about 1.2 eV off. The work and the dipole are unchecked. About a fifth of the library was added after this comparison: most of its magnets, ordered alloys and semimetals, every crystal of over 24 atoms, and those with Pr, Nd or a noble gas.", "properties": {"valence offset": {"bar": "missed, with a mean error in a change of 0.92 eV, against a bar of 0.35 and 1.76 for predicting no change", "least_change_taken_as_resolved": "0.95 eV"}, "conduction offset": {"bar": "missed, with a mean error in a change of 0.70 eV, against a bar of 0.35 and 1.42 for predicting no change", "least_change_taken_as_resolved": "0.95 eV"}}}, "known_limit": "Our DFT code often warns that a k-mesh, which is shifted off Γ, lacks the crystal's symmetry. For 107 bulk crystals with that warning, the HSE06 gaps were within 0.1 eV of VASP's. Its effect on the slabs is untested.", "warnings": ["Nothing tests how far the two crystals would react in time, or whether this interface could be grown. Other faces, endings or oxygen contents can give very different values."], "caution": "Some of these results are doubtful; see the notes after them.", "substrate": {"formula": "CuInSe2", "space_group": "I-42d", "lattice_lengths_A": [5.786, 5.786, 11.613], "face": "(110)", "cells_in_the_ending": 1, "outer_planes_before_relaxing": "CuInSe₂, CuInSe₂ at 2.2 Å", "on_the_relaxed_bare_face": "each element's outermost atom lies at a depth of 0.0 Å for Se, 0.9 Å for In and 0.9 Å for Cu", "hse06_gap_eV": 0.74, "r2scan_rvv10_gap_without_spin_orbit_coupling_eV": 0.03, "spin_orbit_coupling_included": true, "bare_ionisation_energy_eV": 5.55, "bare_electron_affinity_eV": 4.81}, "film": {"formula": "MgV2O6", "space_group": "C2/m", "lattice_lengths_A": [9.242, 3.469, 6.634], "face": "(001)", "cells_in_the_ending": 1, "outer_planes_before_relaxing": "O, V at 0.5 Å, O at 0.9 Å, O at 2.0 Å", "on_the_relaxed_bare_face": "each element's outermost atom lies at a depth of 0.0 Å for O, 0.6 Å for V and 2.8 Å for Mg", "note": "The lattice lengths are the unstrained crystal's, and the bare levels the strained film's.", "hse06_gap_eV": 3.98, "r2scan_rvv10_gap_without_spin_orbit_coupling_eV": 2.85, "spin_orbit_coupling_included": false, "bare_ionisation_energy_eV": 7.89, "bare_electron_affinity_eV": 3.91}, "fit": "6 cells of MgV₂O₆(001) on 2 of CuInSe₂(110), with [1-30] along [1-11], in 95.0 Å² and 250 atoms; the film is strained by +3.0% and −4.1% in the plane and +0.8% along its normal", "values": {"valence_offset_eV": -2.49, "conduction_offset_eV": 0.75, "work_of_separation_J_per_m2": 0.55, "shortest_distance_across_A": 2.1, "interface_dipole_eV": -0.15, "alignment": "straddling (type I), with the lower conduction edge in CuInSe₂ and the higher valence edge in CuInSe₂"}, "standard_errors": {}, "definitions": {"valence_offset_eV": "The film's valence edge less the substrate's.", "conduction_offset_eV": "The film's conduction edge less the substrate's.", "work_of_separation_J_per_m2": "The energy to part the interface into two relaxed slabs, with the film still strained.", "shortest_distance_across_A": "The shortest distance between an atom of the substrate and one of the film.", "interface_dipole_eV": "How far joining raises the film's levels against the substrate's, from where a common vacuum level puts them."}, "search": ["the learned potential PET-MAD, with D3's dispersion, relaxed 32 placings, and has a work of separation of 0.57 J/m² for this one", "CuInSe₂ ends, before relaxing and in one cell of its face, in CuInSe₂, CuInSe₂ at 2.2 Å", "MgV₂O₆ ends, before relaxing and in one cell of its face, in O, V at 0.5 Å, O at 0.9 Å, O at 2.0 Å"], "other_endings": [], "bonding": "shortest distance across 2.10 Å (O–In, the film's atom first); contacts within 1.17 times their covalent radii and 0.7 Å of both atoms' shortest: O–In 2.1 per nm² at 2.10–2.24 Å, V–Se 3.2 per nm² at 2.62–3.02 Å", "structure": {"cell_A": [[7.103, 0.0, 0.0], [2.323, 13.378, 0.0], [0.0, 0.0, 53.76]], "symbols": "Se Cu In Se Se Cu In Se Se Cu In Se Se Cu In Se Se Cu In Se Se Cu In Se Se Cu In Se Se Cu In Se Se Cu In Se Se Cu In Se Se Cu In Se Se Cu In Se Se Cu In Se Se Cu In Se Se Cu In Se Se Cu In Se Se Cu In Se Se Cu In Se Se Cu In Se Se Cu In Se Se Cu In Se Se Cu In Se O V O O Mg O O V O O V O O Mg O O V O O V O O Mg O O V O O V O O Mg O O V O O V O O Mg O O V O O V O O Mg O O V O O V O O Mg O O V O O V O O Mg O O V O O V O O Mg O O V O O V O O Mg O O V O O V O O Mg O O V O O V O O Mg O O V O O V O O Mg O O V O O V O O Mg O O V O O V O O Mg O O V O O V O O Mg O O V O O V O O Mg O O V O O V O O Mg O O V O", "substrate_atoms": 88, "positions_from_the_learned_potential_A": [[4.72, 4.08, 6.77], [2.67, 3.07, 7.49], [2.8, 13.2, 7.47], [2.55, 0.93, 6.6], [1.19, 4.34, 8.81], [3.31, 0.13, 8.71], [5.92, 3.27, 8.91], [5.73, 0.69, 9.04], [2.28, 0.76, 10.81], [9.42, 13.37, 10.92], [2.36, 3.38, 10.94], [4.8, 4.27, 11.07], [5.99, 0.94, 12.86], [5.91, 3.34, 12.98], [3.55, -0.0, 12.98], [1.1, 4.08, 13.11], [4.65, 4.08, 14.91], [2.36, 3.34, 15.03], [0.0, 0.0, 15.03], [2.44, 0.94, 15.15], [1.24, 4.28, 16.95], [3.55, 0.0, 17.08], [5.91, 3.34, 17.08], [5.85, 0.74, 17.2], [2.29, 0.74, 19.0], [0.0, 0.0, 19.12], [2.36, 3.34, 19.12], [4.79, 4.28, 19.24], [5.99, 0.94, 21.04], [5.91, 3.34, 21.17], [3.55, -0.0, 21.17], [1.1, 4.08, 21.29], [4.63, 4.06, 23.1], [2.33, 3.33, 23.23], [7.07, 0.01, 23.24], [2.4, 0.94, 23.33], [1.16, 4.33, 25.07], [3.35, 0.05, 25.38], [5.86, 3.37, 25.33], [5.67, 0.77, 25.32], [2.17, 0.87, 27.27], [2.57, 13.15, 26.57], [2.09, 3.45, 27.36], [4.66, 4.32, 27.49], [2.33, 10.77, 6.77], [7.38, 9.76, 7.49], [5.19, 6.52, 7.47], [7.27, 7.62, 6.6], [5.91, 11.03, 8.81], [8.02, 6.82, 8.71], [3.53, 9.95, 8.91], [3.34, 7.38, 9.04], [7.0, 7.45, 10.81], [4.7, 6.68, 10.92], [7.07, 10.07, 10.94], [2.41, 10.96, 11.07], [3.6, 7.63, 12.86], [3.52, 10.03, 12.98], [8.26, 6.69, 12.98], [5.81, 10.77, 13.11], [2.26, 10.77, 14.91], [7.07, 10.03, 15.03], [4.71, 6.69, 15.03], [7.15, 7.63, 15.15], [5.95, 10.97, 16.95], [8.26, 6.69, 17.08], [3.52, 10.03, 17.08], [3.46, 7.42, 17.2], [7.01, 7.42, 19.0], [4.71, 6.69, 19.12], [7.07, 10.03, 19.12], [2.4, 10.97, 19.24], [3.6, 7.63, 21.04], [3.52, 10.03, 21.17], [8.26, 6.69, 21.17], [5.81, 10.77, 21.29], [2.32, 10.77, 23.09], [7.11, 10.1, 23.21], [4.73, 6.66, 23.2], [7.13, 7.68, 23.27], [6.09, 11.06, 25.17], [8.16, 6.73, 25.22], [3.74, 9.97, 25.16], [3.41, 7.38, 25.32], [7.18, 7.39, 27.23], [5.04, 6.62, 26.83], [7.49, 9.89, 27.08], [2.71, 10.93, 27.29], [6.84, 0.87, 47.16], [1.24, 1.81, 46.55], [2.25, 0.62, 46.1], [0.68, 2.46, 45.13], [5.29, 13.28, 44.38], [3.17, 13.0, 43.67], [6.35, 1.43, 42.6], [0.34, 0.23, 42.21], [1.85, 1.18, 41.69], [3.67, 12.38, 40.89], [5.19, 13.32, 40.38], [6.74, 1.0, 39.98], [2.36, 0.49, 38.88], [0.28, 0.24, 38.23], [0.95, 2.23, 37.57], [3.24, 12.86, 36.47], [4.37, 11.7, 36.07], [6.31, 1.48, 35.57], [1.46, 1.54, 34.76], [0.18, 0.3, 34.21], [3.59, 12.46, 33.85], [6.72, 0.88, 32.76], [4.67, 0.45, 32.13], [2.59, 0.2, 31.39], [1.02, 2.06, 30.34], [1.93, 0.78, 29.96], [2.97, 12.9, 29.56], [2.49, 3.1, 47.16], [4.0, 4.04, 46.55], [5.0, 2.85, 46.1], [3.44, 4.69, 45.13], [5.73, 2.13, 44.38], [3.61, 1.86, 43.67], [2.01, 3.66, 42.6], [3.1, 2.46, 42.21], [4.61, 3.41, 41.69], [4.1, 1.23, 40.89], [5.62, 2.17, 40.38], [2.39, 3.23, 39.98], [5.12, 2.72, 38.88], [3.04, 2.47, 38.23], [3.7, 4.46, 37.57], [3.68, 1.71, 36.47], [4.8, 0.55, 36.07], [1.97, 3.71, 35.57], [4.22, 3.77, 34.76], [2.96, 2.48, 34.24], [4.06, 1.29, 33.83], [2.47, 3.09, 32.78], [7.53, 3.01, 32.02], [5.74, 2.79, 30.96], [3.74, 4.42, 30.39], [4.59, 3.16, 29.83], [3.53, 1.87, 29.56], [8.0, 7.56, 47.16], [2.41, 8.5, 46.55], [3.41, 7.31, 46.1], [1.84, 9.15, 45.13], [4.13, 6.59, 44.38], [2.01, 6.32, 43.67], [7.52, 8.12, 42.6], [1.51, 6.92, 42.21], [3.01, 7.87, 41.69], [2.51, 5.69, 40.89], [4.02, 6.63, 40.38], [7.9, 7.69, 39.98], [3.53, 7.18, 38.88], [1.44, 6.93, 38.23], [2.11, 8.91, 37.57], [2.08, 6.17, 36.47], [3.2, 5.01, 36.07], [7.48, 8.17, 35.57], [2.62, 8.23, 34.76], [1.38, 6.93, 34.28], [2.49, 5.74, 33.91], [7.99, 7.51, 32.78], [5.97, 7.18, 32.04], [3.93, 7.1, 31.43], [2.28, 8.94, 30.41], [3.38, 7.8, 30.02], [2.39, 6.55, 29.27], [5.25, 5.33, 47.16], [6.75, 6.27, 46.55], [7.76, 5.08, 46.1], [6.19, 6.92, 45.13], [1.38, 4.36, 44.38], [6.36, 4.09, 43.67], [4.76, 5.89, 42.6], [5.85, 4.69, 42.21], [7.36, 5.64, 41.69], [6.86, 3.46, 40.89], [1.27, 4.4, 40.38], [5.15, 5.46, 39.98], [7.87, 4.95, 38.88], [5.79, 4.7, 38.23], [6.46, 6.68, 37.57], [6.43, 3.94, 36.47], [7.55, 2.78, 36.07], [4.72, 5.94, 35.57], [6.97, 6.0, 34.76], [5.73, 4.7, 34.26], [6.83, 3.52, 33.84], [5.24, 5.31, 32.78], [3.2, 5.13, 32.16], [1.27, 4.83, 31.32], [6.67, 6.43, 30.2], [8.05, 5.59, 29.85], [7.84, 4.4, 28.6], [3.66, 9.79, 47.16], [5.16, 10.73, 46.55], [6.17, 9.54, 46.1], [4.6, 11.38, 45.13], [6.89, 8.82, 44.38], [4.77, 8.55, 43.67], [3.17, 10.35, 42.6], [4.26, 9.15, 42.21], [5.77, 10.09, 41.69], [5.26, 7.92, 40.89], [6.78, 8.86, 40.38], [3.55, 9.92, 39.98], [6.28, 9.41, 38.88], [4.2, 9.16, 38.23], [4.86, 11.14, 37.57], [4.84, 8.4, 36.47], [5.96, 7.24, 36.07], [3.13, 10.4, 35.57], [5.38, 10.46, 34.76], [4.14, 9.16, 34.25], [5.23, 7.98, 33.82], [3.6, 9.82, 32.81], [8.6, 9.44, 32.18], [6.54, 9.14, 31.35], [4.86, 10.99, 30.45], [5.88, 9.82, 29.98], [4.8, 8.61, 29.21], [6.41, 12.02, 47.16], [7.92, 12.96, 46.55], [8.92, 11.77, 46.1], [5.03, 0.23, 45.13], [2.54, 11.05, 44.38], [7.52, 10.78, 43.67], [5.92, 12.58, 42.6], [7.02, 11.38, 42.21], [8.52, 12.32, 41.69], [8.02, 10.15, 40.89], [2.43, 11.09, 40.38], [6.31, 12.15, 39.98], [9.04, 11.64, 38.88], [6.95, 11.39, 38.23], [7.62, 13.37, 37.57], [7.59, 10.63, 36.47], [8.71, 9.47, 36.07], [5.88, 12.63, 35.57], [8.13, 12.69, 34.76], [6.9, 11.38, 34.3], [7.98, 10.17, 33.92], [6.39, 11.96, 32.82], [4.39, 11.71, 32.23], [8.91, 11.34, 31.4], [7.53, 13.22, 30.29], [8.57, 12.02, 29.94], [7.25, 10.7, 29.1]], "relaxed_positions_A": [[4.72, 4.08, 6.77], [2.67, 3.07, 7.49], [2.8, 13.2, 7.47], [2.55, 0.93, 6.6], [1.19, 4.34, 8.81], [3.31, 0.13, 8.71], [5.92, 3.27, 8.91], [5.73, 0.69, 9.04], [2.28, 0.76, 10.81], [9.42, 13.37, 10.92], [2.36, 3.38, 10.94], [4.8, 4.27, 11.07], [5.99, 0.94, 12.86], [5.91, 3.34, 12.98], [3.55, 0.0, 12.98], [1.1, 4.08, 13.11], [4.65, 4.08, 14.91], [2.36, 3.34, 15.03], [0.0, 0.0, 15.03], [2.44, 0.94, 15.15], [1.24, 4.28, 16.95], [3.55, 0.0, 17.08], [5.91, 3.34, 17.08], [5.85, 0.74, 17.2], [2.29, 0.74, 19.0], [0.0, 0.0, 19.12], [2.36, 3.34, 19.12], [4.79, 4.28, 19.24], [5.99, 0.94, 21.04], [5.91, 3.34, 21.17], [3.55, 0.0, 21.17], [1.1, 4.08, 21.29], [4.64, 4.07, 23.11], [2.34, 3.32, 23.21], [7.07, 0.01, 23.23], [2.4, 0.92, 23.35], [1.19, 4.31, 25.07], [3.37, 0.04, 25.38], [5.87, 3.38, 25.32], [5.68, 0.78, 25.33], [2.16, 0.85, 27.28], [2.54, 13.15, 26.61], [2.09, 3.45, 27.36], [4.65, 4.3, 27.5], [2.33, 10.77, 6.77], [7.38, 9.76, 7.49], [5.19, 6.52, 7.47], [7.27, 7.62, 6.6], [5.91, 11.03, 8.81], [8.02, 6.82, 8.71], [3.53, 9.95, 8.91], [3.34, 7.38, 9.04], [7.0, 7.45, 10.81], [4.7, 6.68, 10.92], [7.07, 10.07, 10.94], [2.41, 10.96, 11.07], [3.6, 7.63, 12.86], [3.52, 10.03, 12.98], [8.26, 6.69, 12.98], [5.81, 10.77, 13.11], [2.26, 10.77, 14.91], [7.07, 10.03, 15.03], [4.71, 6.69, 15.03], [7.15, 7.63, 15.15], [5.95, 10.97, 16.95], [8.26, 6.69, 17.08], [3.52, 10.03, 17.08], [3.46, 7.42, 17.2], [7.01, 7.42, 19.0], [4.71, 6.69, 19.12], [7.07, 10.03, 19.12], [2.4, 10.97, 19.24], [3.6, 7.63, 21.04], [3.52, 10.03, 21.17], [8.26, 6.69, 21.17], [5.81, 10.77, 21.29], [2.3, 10.77, 23.09], [7.1, 10.08, 23.21], [4.73, 6.67, 23.19], [7.14, 7.66, 23.3], [6.07, 11.04, 25.17], [8.18, 6.71, 25.24], [3.72, 9.97, 25.15], [3.42, 7.39, 25.33], [7.18, 7.34, 27.27], [5.05, 6.6, 26.82], [7.46, 9.82, 27.03], [2.66, 10.93, 27.32], [6.87, 0.88, 47.15], [1.27, 1.82, 46.54], [2.27, 0.63, 46.08], [0.71, 2.47, 45.11], [5.32, 13.29, 44.36], [3.2, 13.01, 43.66], [6.38, 1.44, 42.59], [0.37, 0.24, 42.2], [1.88, 1.18, 41.68], [3.69, 12.39, 40.87], [5.21, 13.32, 40.37], [6.76, 1.01, 39.97], [2.39, 0.5, 38.87], [0.31, 0.25, 38.22], [0.97, 2.23, 37.56], [3.27, 12.87, 36.46], [4.39, 11.7, 36.06], [6.34, 1.49, 35.56], [1.49, 1.55, 34.75], [0.21, 0.29, 34.2], [3.63, 12.46, 33.84], [6.77, 0.86, 32.75], [4.7, 0.57, 32.01], [2.62, 0.24, 31.35], [1.0, 2.08, 30.3], [1.91, 0.8, 29.92], [2.98, 12.9, 29.58], [2.52, 3.11, 47.15], [4.02, 4.05, 46.54], [5.03, 2.86, 46.08], [3.46, 4.7, 45.11], [5.75, 2.14, 44.36], [3.63, 1.87, 43.66], [2.03, 3.67, 42.59], [3.12, 2.47, 42.2], [4.63, 3.41, 41.68], [4.13, 1.24, 40.87], [5.64, 2.18, 40.37], [2.42, 3.24, 39.97], [5.14, 2.73, 38.87], [3.06, 2.48, 38.22], [3.73, 4.46, 37.56], [3.7, 1.72, 36.46], [4.82, 0.56, 36.06], [1.99, 3.72, 35.56], [4.24, 3.78, 34.75], [2.99, 2.48, 34.22], [4.09, 1.29, 33.8], [2.49, 3.1, 32.77], [7.53, 3.01, 31.99], [5.66, 2.64, 31.07], [3.8, 4.41, 30.41], [4.63, 3.13, 29.85], [3.52, 1.9, 29.54], [8.03, 7.57, 47.15], [2.43, 8.51, 46.54], [3.44, 7.32, 46.08], [1.87, 9.16, 45.11], [4.16, 6.6, 44.36], [2.04, 6.32, 43.66], [7.54, 8.13, 42.59], [1.53, 6.93, 42.2], [3.04, 7.87, 41.68], [2.53, 5.7, 40.87], [4.05, 6.64, 40.37], [7.93, 7.7, 39.97], [3.55, 7.19, 38.87], [1.47, 6.94, 38.22], [2.13, 8.92, 37.56], [2.11, 6.18, 36.46], [3.23, 5.02, 36.06], [7.5, 8.18, 35.56], [2.65, 8.24, 34.75], [1.41, 6.94, 34.26], [2.52, 5.74, 33.9], [8.02, 7.51, 32.77], [5.97, 7.19, 32.02], [3.92, 7.09, 31.45], [2.28, 8.91, 30.4], [3.38, 7.77, 30.02], [2.42, 6.52, 29.27], [5.27, 5.34, 47.15], [6.78, 6.28, 46.54], [7.78, 5.09, 46.08], [6.22, 6.93, 45.11], [1.4, 4.37, 44.36], [6.39, 4.09, 43.66], [4.79, 5.9, 42.59], [5.88, 4.7, 42.2], [7.39, 5.64, 41.68], [6.88, 3.47, 40.87], [1.3, 4.41, 40.37], [5.17, 5.47, 39.97], [7.9, 4.96, 38.87], [5.82, 4.71, 38.22], [6.48, 6.69, 37.56], [6.46, 3.95, 36.46], [7.58, 2.79, 36.06], [4.75, 5.95, 35.56], [7.0, 6.01, 34.75], [5.76, 4.7, 34.25], [6.86, 3.51, 33.83], [5.27, 5.31, 32.78], [3.2, 5.15, 32.13], [1.28, 4.83, 31.3], [6.65, 6.43, 30.23], [8.03, 5.59, 29.83], [7.8, 4.39, 28.63], [3.68, 9.8, 47.15], [5.19, 10.74, 46.54], [6.19, 9.55, 46.08], [4.62, 11.39, 45.11], [6.91, 8.83, 44.36], [4.79, 8.55, 43.66], [3.19, 10.36, 42.59], [4.29, 9.16, 42.2], [5.79, 10.1, 41.68], [5.29, 7.93, 40.87], [6.8, 8.87, 40.37], [3.58, 9.93, 39.97], [6.31, 9.42, 38.87], [4.22, 9.17, 38.22], [4.89, 11.15, 37.56], [4.86, 8.41, 36.46], [5.98, 7.25, 36.06], [3.15, 10.41, 35.56], [5.4, 10.47, 34.75], [4.17, 9.17, 34.22], [5.26, 7.98, 33.81], [3.64, 9.84, 32.8], [8.56, 9.45, 32.13], [6.54, 9.15, 31.36], [4.86, 11.0, 30.44], [5.88, 9.82, 29.98], [4.81, 8.59, 29.22], [6.44, 12.03, 47.15], [7.94, 12.97, 46.54], [8.95, 11.78, 46.08], [5.05, 0.24, 45.11], [2.56, 11.06, 44.36], [7.55, 10.78, 43.66], [5.95, 12.59, 42.59], [7.04, 11.39, 42.2], [8.55, 12.33, 41.68], [8.04, 10.16, 40.87], [2.46, 11.09, 40.37], [6.33, 12.16, 39.97], [9.06, 11.65, 38.87], [6.98, 11.4, 38.22], [7.64, 13.38, 37.56], [7.62, 10.64, 36.46], [8.74, 9.48, 36.06], [5.91, 12.64, 35.56], [8.16, 12.7, 34.75], [6.92, 11.4, 34.26], [8.0, 10.18, 33.89], [6.42, 12.0, 32.79], [4.41, 11.76, 32.18], [8.92, 11.33, 31.36], [7.52, 13.18, 30.21], [8.59, 11.98, 29.9], [7.24, 10.65, 29.1]], "largest_force_eV_per_A": 0.06}, "notes_on_the_results": {"warnings": ["r²SCAN all but closes CuInSe₂'s gap, so its edges are less sure.", "The joined cell has rearranged, moving an atom of O in MgV₂O₆ by 1.6 Å, and another search could end elsewhere.", "The crystals have begun to react or mix, and the values include that. These atoms have lost at least half of their shortest bonds to their own crystal, and are bonded to the other: 1 O of MgV₂O₆ (from V to In)."]}, "run_times": ["structure search with the learned potential PET-MAD and D3 (250 atoms): 715 s on 16 vCPUs (AMD EPYC).", "r²SCAN+rVV10 potentials and edges of a bulk crystal in our DFT code, 2 runs (8 to 9 atoms): 6 to 10 s each on 16 vCPUs (AMD EPYC).", "HSE06 band edges of a bulk crystal in our DFT code, 2 runs (8 to 9 atoms): 11 to 13 s each on 16 vCPUs (AMD EPYC, Intel Xeon).", "r²SCAN+rVV10 relaxation of a slab in our DFT code, 3 runs (88 to 250 atoms): 105 to 1,899 s each on 16 vCPUs (AMD EPYC).", "r²SCAN+rVV10 single point of a slab in our DFT code, 3 runs (88 to 250 atoms): 102 to 1,171 s each on 16 vCPUs (AMD EPYC, Intel Xeon)."]}